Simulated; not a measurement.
{"series": "The cleavage of WC-type TaN on (1 0 -1 0), with guests on N sites, 1 in 4 cells", "what_changes": "the guest", "about": "These values are gathered from the members' own records, and the series may have further members that aren't given here. A pair of members is compared in the methods that have both. The methods disagree on it if two put it in opposite orders, each by more than any stated margin, and it's otherwise too close to tell if one is within that margin. Signs are counted likewise. A percentage is null where the mean size is within the margin. Agreement between methods doesn't show that they're right.", "quantities": [{"quantity": "the change in the relaxed work of separation, in eV for each guest", "methods_and_checks": ["The work of separation is the energy to part the crystal at a cut, per unit area, and so is the sum of the two new faces' energies. The rigid one moves the two sides apart with no atom relaxed, and the traction is its slope with the opening. The relaxed work's change for each guest is the guest's energy on the new face less that in the crystal, which is the segregation energy in Rice and Wang's theory of embrittlement. A negative one weakens the crystal. The number of guests is fixed, as in a fast fracture, and every cell is neutral. r²SCAN relaxed a member in VASP 6.6.1 (a patched build), and any other functional is a single point on its structures, strained to its own lattice but for HSE06 and r²SCAN+rVV10. Values of this sort haven't been checked against measurements."], "members": [{"member": "B", "note": "From either of two starts, a single point for PBEsol's value kept under half the moments of the state that it repeats, so it may be another magnetic state's. From either of two starts, a single point for RPBE's value kept under half the moments of the state that it repeats, so it may be another magnetic state's. r²SCAN gave the host's atoms at the faces moments of up to 0.2 μB, though the crystal isn't a magnet. It tends to overstate metals' magnetism. Even in the plane's own cell, the clean faces are a reconstruction that the search found, and which may need heat to form. Relaxed as they were cut, their work without spin is 1.98 J/m², or 48%, higher. The guest's site in the crystal loses no whole bond at this cut, so the guest changes the rigid work and the traction only indirectly. In r²SCAN, with or without rVV10, the rigid cut's Ta face has several magnetic orders, and the cuts with and without the guest needn't be in the same one, so those two changes in the rigid work aren't given.", "r2SCAN": -0.05, "PBEsol": 0.2, "RPBE": 0.23, "r2SCAN+rVV10": -0.1}, {"member": "C", "note": "From either of two starts, a single point for PBEsol's value kept under half the moments of the state that it repeats, so it may be another magnetic state's. From either of two starts, a single point for RPBE's value kept under half the moments of the state that it repeats, so it may be another magnetic state's. r²SCAN gave the host's atoms at the faces moments of up to 0.2 μB, though the crystal isn't a magnet. It tends to overstate metals' magnetism. Even in the plane's own cell, the clean faces are a reconstruction that the search found, and which may need heat to form. Relaxed as they were cut, their work without spin is 1.98 J/m², or 48%, higher. The guest's site in the crystal loses no whole bond at this cut, so the guest changes the rigid work and the traction only indirectly. In r²SCAN, with or without rVV10, the rigid cut's Ta face has several magnetic orders, and the cuts with and without the guest needn't be in the same one, so those two changes in the rigid work aren't given.", "r2SCAN": 0.17, "PBEsol": 0.32, "RPBE": 0.3, "r2SCAN+rVV10": 0.16}, {"member": "O", "note": "From either of two starts, a single point for PBEsol's value kept under half the moments of the state that it repeats, so it may be another magnetic state's. From either of two starts, a single point for RPBE's value kept under half the moments of the state that it repeats, so it may be another magnetic state's. r²SCAN gave the host's atoms at the faces moments of up to 0.2 μB, though the crystal isn't a magnet. It tends to overstate metals' magnetism. Even in the plane's own cell, the clean faces are a reconstruction that the search found, and which may need heat to form. Relaxed as they were cut, their work without spin is 1.98 J/m², or 48%, higher. In r²SCAN, with or without rVV10, the rigid cut's Ta face has several magnetic orders, and the cuts with and without the guest needn't be in the same one, so those two changes in the rigid work aren't given.", "r2SCAN": -2.54, "PBEsol": -2.46, "RPBE": -2.43, "r2SCAN+rVV10": -2.55}, {"member": "F", "note": "From either of two starts, a single point for PBEsol's value kept under half the moments of the state that it repeats, so it may be another magnetic state's. From either of two starts, a single point for RPBE's value kept under half the moments of the state that it repeats, so it may be another magnetic state's. r²SCAN gave the host's atoms at the faces moments of up to 0.2 μB, though the crystal isn't a magnet. It tends to overstate metals' magnetism. Even in the plane's own cell, the clean faces are a reconstruction that the search found, and which may need heat to form. Relaxed as they were cut, their work without spin is 1.98 J/m², or 48%, higher.", "r2SCAN": -4.85, "PBEsol": -4.6, "RPBE": -4.47, "r2SCAN+rVV10": -4.89}, {"member": "Si", "note": "From either of two starts, a single point for PBEsol's value kept under half the moments of the state that it repeats, so it may be another magnetic state's. From either of two starts, a single point for RPBE's value kept under half the moments of the state that it repeats, so it may be another magnetic state's. r²SCAN gave the host's atoms at the faces moments of up to 0.2 μB, though the crystal isn't a magnet. It tends to overstate metals' magnetism. Even in the plane's own cell, the clean faces are a reconstruction that the search found, and which may need heat to form. Relaxed as they were cut, their work without spin is 1.98 J/m², or 48%, higher. The guest's site in the crystal loses no whole bond at this cut, so the guest changes the rigid work and the traction only indirectly. In r²SCAN, with or without rVV10, the rigid cut's Ta face has several magnetic orders, and the cuts with and without the guest needn't be in the same one, so those two changes in the rigid work aren't given.", "r2SCAN": -3.23, "PBEsol": -3.12, "RPBE": -2.78, "r2SCAN+rVV10": -3.31}, {"member": "P", "note": "From either of two starts, a single point for PBEsol's value kept under half the moments of the state that it repeats, so it may be another magnetic state's. From either of two starts, a single point for RPBE's value kept under half the moments of the state that it repeats, so it may be another magnetic state's. r²SCAN gave the host's atoms at the faces moments of up to 0.2 μB, though the crystal isn't a magnet. It tends to overstate metals' magnetism. Even in the plane's own cell, the clean faces are a reconstruction that the search found, and which may need heat to form. Relaxed as they were cut, their work without spin is 1.98 J/m², or 48%, higher. The guest's site in the crystal loses no whole bond at this cut, so the guest changes the rigid work and the traction only indirectly. In r²SCAN, with or without rVV10, the rigid cut's Ta face has several magnetic orders, and the cuts with and without the guest needn't be in the same one, so those two changes in the rigid work aren't given.", "r2SCAN": -2.14, "PBEsol": -1.98, "RPBE": -1.83, "r2SCAN+rVV10": -2.17}, {"member": "S", "note": "From either of two starts, a single point for PBEsol's value kept under half the moments of the state that it repeats, so it may be another magnetic state's. From either of two starts, a single point for RPBE's value kept under half the moments of the state that it repeats, so it may be another magnetic state's. r²SCAN gave the host's atoms at the faces moments of up to 0.2 μB, though the crystal isn't a magnet. It tends to overstate metals' magnetism. Even in the plane's own cell, the clean faces are a reconstruction that the search found, and which may need heat to form. Relaxed as they were cut, their work without spin is 1.98 J/m², or 48%, higher. In r²SCAN, with or without rVV10, the rigid cut's Ta face has several magnetic orders, and the cuts with and without the guest needn't be in the same one, so those two changes in the rigid work aren't given.", "r2SCAN": -3.63, "PBEsol": -3.27, "RPBE": -3.29, "r2SCAN+rVV10": -3.64}, {"member": "Cl", "note": "From either of two starts, a single point for PBEsol's value kept under half the moments of the state that it repeats, so it may be another magnetic state's. From either of two starts, a single point for RPBE's value kept under half the moments of the state that it repeats, so it may be another magnetic state's. r²SCAN gave the host's atoms at the faces moments of up to 0.2 μB, though the crystal isn't a magnet. It tends to overstate metals' magnetism. Even in the plane's own cell, the clean faces are a reconstruction that the search found, and which may need heat to form. Relaxed as they were cut, their work without spin is 1.98 J/m², or 48%, higher.", "r2SCAN": -5.71, "PBEsol": -5.21, "RPBE": -5.38, "r2SCAN+rVV10": -5.71}], "agreement": {"margin": 0.03, "all methods": {"on_each_member's_sign": {"agree": 7, "disagree": 1}, "on_each_pair's_order": {"agree": 28, "disagree": 0}}, "PBEsol against r2SCAN": {"on_each_member's_sign": {"agree": 7, "disagree": 1}, "on_each_pair's_order": {"agree": 28, "disagree": 0}, "mean_difference": 0.232, "mean_absolute_difference_as_percent_of_the_mean_size": 8.3, "mean_absolute_difference_in_changes_between_members_as_percent_of_their_mean_size": 6.5}, "RPBE against r2SCAN": {"on_each_member's_sign": {"agree": 7, "disagree": 1}, "on_each_pair's_order": {"agree": 28, "disagree": 0}, "mean_difference": 0.291, "mean_absolute_difference_as_percent_of_the_mean_size": 10.4, "mean_absolute_difference_in_changes_between_members_as_percent_of_their_mean_size": 5.4}, "r2SCAN+rVV10 against r2SCAN": {"on_each_member's_sign": {"agree": 8, "disagree": 0}, "on_each_pair's_order": {"agree": 28, "disagree": 0}, "mean_difference": -0.0287, "mean_absolute_difference_as_percent_of_the_mean_size": 1.0, "mean_absolute_difference_in_changes_between_members_as_percent_of_their_mean_size": 1.2}}}, {"quantity": "the change in the peak of the rigid traction, in per cent", "methods_and_checks": ["The work of separation is the energy to part the crystal at a cut, per unit area, and so is the sum of the two new faces' energies. The rigid one moves the two sides apart with no atom relaxed, and the traction is its slope with the opening. The relaxed work's change for each guest is the guest's energy on the new face less that in the crystal, which is the segregation energy in Rice and Wang's theory of embrittlement. A negative one weakens the crystal. The number of guests is fixed, as in a fast fracture, and every cell is neutral. r²SCAN relaxed a member in VASP 6.6.1 (a patched build), and any other functional is a single point on its structures, strained to its own lattice but for HSE06 and r²SCAN+rVV10. Values of this sort haven't been checked against measurements."], "members": [{"member": "B", "note": "From either of two starts, a single point for PBEsol's value kept under half the moments of the state that it repeats, so it may be another magnetic state's. From either of two starts, a single point for RPBE's value kept under half the moments of the state that it repeats, so it may be another magnetic state's. r²SCAN gave the host's atoms at the faces moments of up to 0.2 μB, though the crystal isn't a magnet. It tends to overstate metals' magnetism. Even in the plane's own cell, the clean faces are a reconstruction that the search found, and which may need heat to form. Relaxed as they were cut, their work without spin is 1.98 J/m², or 48%, higher. The guest's site in the crystal loses no whole bond at this cut, so the guest changes the rigid work and the traction only indirectly. In r²SCAN, with or without rVV10, the rigid cut's Ta face has several magnetic orders, and the cuts with and without the guest needn't be in the same one, so those two changes in the rigid work aren't given.", "r2SCAN": -17.3, "PBEsol": -15.6, "RPBE": -17.5, "r2SCAN+rVV10": -16.8}, {"member": "C", "note": "From either of two starts, a single point for PBEsol's value kept under half the moments of the state that it repeats, so it may be another magnetic state's. From either of two starts, a single point for RPBE's value kept under half the moments of the state that it repeats, so it may be another magnetic state's. r²SCAN gave the host's atoms at the faces moments of up to 0.2 μB, though the crystal isn't a magnet. It tends to overstate metals' magnetism. Even in the plane's own cell, the clean faces are a reconstruction that the search found, and which may need heat to form. Relaxed as they were cut, their work without spin is 1.98 J/m², or 48%, higher. The guest's site in the crystal loses no whole bond at this cut, so the guest changes the rigid work and the traction only indirectly. In r²SCAN, with or without rVV10, the rigid cut's Ta face has several magnetic orders, and the cuts with and without the guest needn't be in the same one, so those two changes in the rigid work aren't given.", "r2SCAN": -9.7, "PBEsol": -8.6, "RPBE": -9.7, "r2SCAN+rVV10": -9.4}, {"member": "O", "note": "From either of two starts, a single point for PBEsol's value kept under half the moments of the state that it repeats, so it may be another magnetic state's. From either of two starts, a single point for RPBE's value kept under half the moments of the state that it repeats, so it may be another magnetic state's. r²SCAN gave the host's atoms at the faces moments of up to 0.2 μB, though the crystal isn't a magnet. It tends to overstate metals' magnetism. Even in the plane's own cell, the clean faces are a reconstruction that the search found, and which may need heat to form. Relaxed as they were cut, their work without spin is 1.98 J/m², or 48%, higher. In r²SCAN, with or without rVV10, the rigid cut's Ta face has several magnetic orders, and the cuts with and without the guest needn't be in the same one, so those two changes in the rigid work aren't given.", "r2SCAN": -9.0, "PBEsol": -9.1, "RPBE": -10.8, "r2SCAN+rVV10": -8.7}, {"member": "F", "note": "From either of two starts, a single point for PBEsol's value kept under half the moments of the state that it repeats, so it may be another magnetic state's. From either of two starts, a single point for RPBE's value kept under half the moments of the state that it repeats, so it may be another magnetic state's. r²SCAN gave the host's atoms at the faces moments of up to 0.2 μB, though the crystal isn't a magnet. It tends to overstate metals' magnetism. Even in the plane's own cell, the clean faces are a reconstruction that the search found, and which may need heat to form. Relaxed as they were cut, their work without spin is 1.98 J/m², or 48%, higher.", "r2SCAN": -27.1, "PBEsol": -26.5, "RPBE": -28.3, "r2SCAN+rVV10": -26.3}, {"member": "Si", "note": "From either of two starts, a single point for PBEsol's value kept under half the moments of the state that it repeats, so it may be another magnetic state's. From either of two starts, a single point for RPBE's value kept under half the moments of the state that it repeats, so it may be another magnetic state's. r²SCAN gave the host's atoms at the faces moments of up to 0.2 μB, though the crystal isn't a magnet. It tends to overstate metals' magnetism. Even in the plane's own cell, the clean faces are a reconstruction that the search found, and which may need heat to form. Relaxed as they were cut, their work without spin is 1.98 J/m², or 48%, higher. The guest's site in the crystal loses no whole bond at this cut, so the guest changes the rigid work and the traction only indirectly. In r²SCAN, with or without rVV10, the rigid cut's Ta face has several magnetic orders, and the cuts with and without the guest needn't be in the same one, so those two changes in the rigid work aren't given.", "r2SCAN": -13.8, "PBEsol": -12.6, "RPBE": -13.9, "r2SCAN+rVV10": -13.4}, {"member": "P", "note": "From either of two starts, a single point for PBEsol's value kept under half the moments of the state that it repeats, so it may be another magnetic state's. From either of two starts, a single point for RPBE's value kept under half the moments of the state that it repeats, so it may be another magnetic state's. r²SCAN gave the host's atoms at the faces moments of up to 0.2 μB, though the crystal isn't a magnet. It tends to overstate metals' magnetism. Even in the plane's own cell, the clean faces are a reconstruction that the search found, and which may need heat to form. Relaxed as they were cut, their work without spin is 1.98 J/m², or 48%, higher. The guest's site in the crystal loses no whole bond at this cut, so the guest changes the rigid work and the traction only indirectly. In r²SCAN, with or without rVV10, the rigid cut's Ta face has several magnetic orders, and the cuts with and without the guest needn't be in the same one, so those two changes in the rigid work aren't given.", "r2SCAN": -5.3, "PBEsol": -5.4, "RPBE": -5.6, "r2SCAN+rVV10": -5.1}, {"member": "S", "note": "From either of two starts, a single point for PBEsol's value kept under half the moments of the state that it repeats, so it may be another magnetic state's. From either of two starts, a single point for RPBE's value kept under half the moments of the state that it repeats, so it may be another magnetic state's. r²SCAN gave the host's atoms at the faces moments of up to 0.2 μB, though the crystal isn't a magnet. It tends to overstate metals' magnetism. Even in the plane's own cell, the clean faces are a reconstruction that the search found, and which may need heat to form. Relaxed as they were cut, their work without spin is 1.98 J/m², or 48%, higher. In r²SCAN, with or without rVV10, the rigid cut's Ta face has several magnetic orders, and the cuts with and without the guest needn't be in the same one, so those two changes in the rigid work aren't given.", "r2SCAN": -8.4, "PBEsol": -7.2, "RPBE": -8.3, "r2SCAN+rVV10": -8.3}, {"member": "Cl", "note": "From either of two starts, a single point for PBEsol's value kept under half the moments of the state that it repeats, so it may be another magnetic state's. From either of two starts, a single point for RPBE's value kept under half the moments of the state that it repeats, so it may be another magnetic state's. r²SCAN gave the host's atoms at the faces moments of up to 0.2 μB, though the crystal isn't a magnet. It tends to overstate metals' magnetism. Even in the plane's own cell, the clean faces are a reconstruction that the search found, and which may need heat to form. Relaxed as they were cut, their work without spin is 1.98 J/m², or 48%, higher.", "r2SCAN": -20.1, "PBEsol": -19.7, "RPBE": -22.2, "r2SCAN+rVV10": -19.6}], "agreement": {"margin": 1.0, "all methods": {"on_each_member's_sign": {"agree": 8, "disagree": 0}, "on_each_pair's_order": {"agree": 26, "disagree": 0, "too_close_to_tell": 2}}, "PBEsol against r2SCAN": {"on_each_member's_sign": {"agree": 8, "disagree": 0}, "on_each_pair's_order": {"agree": 26, "disagree": 0, "too_close_to_tell": 2}, "mean_difference": 0.75, "mean_absolute_difference_as_percent_of_the_mean_size": 5.8, "mean_absolute_difference_in_changes_between_members_as_percent_of_their_mean_size": 9.2}, "RPBE against r2SCAN": {"on_each_member's_sign": {"agree": 8, "disagree": 0}, "on_each_pair's_order": {"agree": 26, "disagree": 0, "too_close_to_tell": 2}, "mean_difference": -0.7, "mean_absolute_difference_as_percent_of_the_mean_size": 5.2, "mean_absolute_difference_in_changes_between_members_as_percent_of_their_mean_size": 11.6}, "r2SCAN+rVV10 against r2SCAN": {"on_each_member's_sign": {"agree": 8, "disagree": 0}, "on_each_pair's_order": {"agree": 26, "disagree": 0, "too_close_to_tell": 2}, "mean_difference": 0.388, "mean_absolute_difference_as_percent_of_the_mean_size": 2.8, "mean_absolute_difference_in_changes_between_members_as_percent_of_their_mean_size": 3.0}}}]}